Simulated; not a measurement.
{"formula": "Zr3Pd2Pt", "space_group": "P2_1/m", "property": "orbital make-up of the electronic states", "method": {"name": "r²SCAN, with Löwdin's projections of the states", "program": "our DFT code", "known_error": "In our tests on 61 crystals, our DFT code and VASP agreed within 0.05 eV on a centre and 1 point on a share nine times in ten, but another choice of orbitals often changes a share by 10 to 60% of itself, and typically moves a centre by 0.1 eV, or by 0.3 for an early metal's d and 0.7 for a metal's p."}, "notes": ["Our DFT code projects the states on free atoms' orbitals, made orthogonal by Löwdin's method, and our own script averages over energy, so counts and shares are approximate.", "A shell's centre is the mean energy of the middle 80% of its filled states, over all its element's atoms, and its marks are the means around their 10% and 90% points. Its count includes its share of the bonds, so a formally empty shell has one too.", "Energies are from the Fermi level, and states are counted down to −12 eV, or −17 for Zr 4d. A shell may have gaps between its marks, so its centre is a mean and needn't be a level. Weight in a distant band can pull a mark far out, and the centre too.", "Densities of states are of both spins, and are converged to about 5%, except beside narrow peaks and in dips. Those at the Fermi level are averaged over about 0.1 eV, so beside a steep edge they take in its tail.", "The rest of the states lies in shells that aren't named, such as most elements' outer s, or in no orbital, as between the atoms. Most metals' empty p shells aren't projected on, so their neighbours' counts and shares take in part of that weight.", "These states are calculated without spin–orbit coupling, which would split Pt 5d."], "values": {"filled_shells": {"Zr 4d": {"electrons_per_atom": 2.9, "centre_eV": -2.47, "lower_mark_eV": -5.2, "upper_mark_eV": -0.3}, "Pd 4d": {"electrons_per_atom": 9.1, "centre_eV": -4.0, "lower_mark_eV": -5.2, "upper_mark_eV": -2.8}, "Pt 5d": {"electrons_per_atom": 8.8, "centre_eV": -4.22, "lower_mark_eV": -5.3, "upper_mark_eV": -2.8}}, "states_at_the_fermi_level_per_eV_per_atom": 0.69, "mean_states_per_eV_per_atom_in_ranges_from_the_fermi_level": {"−1.5 to 0 eV": 0.62, "−0.3 to 0 eV": 0.65, "0 to 0.3 eV": 0.75, "0 to 1.5 eV": 0.99}, "shares_at_the_fermi_level_percent": {"Zr 4d": 68, "Pd 4d": 8, "Pt 5d": 3, "the rest": 21}, "states_at_the_fermi_level_per_eV_per_atom_of_its_element": {"Zr 4d": 0.94, "Pd 4d": 0.16, "Pt 5d": 0.14}}, "structure": {"cell": {"a": 5.433, "b": 4.381, "c": 9.65, "beta": 95.8}, "sites": [["Zr", "2e", 0.098, 0.25, 0.2833], ["Zr", "2e", 0.2383, 0.25, 0.9537], ["Zr", "2e", 0.3811, 0.25, 0.6187], ["Pd", "2e", 0.5961, 0.25, 0.1998], ["Pd", "2e", 0.8512, 0.25, 0.5289], ["Pt", "2e", 0.7363, 0.25, 0.862]], "relaxed_in": "r²SCAN", "starting_structure": "a guess, made by putting other elements into another crystal's structure, and relaxing or resizing it with learned potentials"}, "ground_state": {"method": "r²SCAN", "program": "our DFT code", "energy_above_hull_meV_per_atom": 5, "magnetic_order": "none"}, "notes_on_the_results": {"notes": ["Within 1.5 eV of the Fermi level the density of states, per eV and atom and averaged over about 0.1 eV, is highest (1.25) at +1.00 eV. Within 1.5 eV of the Fermi level it is lowest (0.35) at the lower end of that range."]}, "run_times": {"this_property": ["Our DFT code, r²SCAN single point with density of states (12 atoms, 224 k-points, 1,260-point k-mesh for the density of states): 49 s on 16 vCPUs (AMD EPYC)."]}}